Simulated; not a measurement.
{"material": "Fd-3m TiW(100) [bcc (100)] on P4mm BaTiO₃(100)", "family": "metals on semiconductors and insulators", "design": {"substrate": "BaTiO3", "film": "TiW", "fit": 1}, "method": "One abrupt interface between two stoichiometric slabs in vacuum, at 0 K, with the film strained to the substrate. Indices are on the axes of each space group's standard setting. Each crystal was relaxed beforehand in r²SCAN+rVV10 in VASP. The learned potential PET-MAD ranked its faces and endings, and with D3 chose the arrangement, and but for magnetic metals and some other magnets set the film's thinning and inner displacements and each slab's far face, which DFT holds as they are. r²SCAN+rVV10 in our DFT code (PAW, 480 eV, dipole correction) relaxed up to 6 Å on each side of the interface, and the same atoms of each slab alone, for up to three pairs of endings. The values are those of the pair with the highest work of separation less the cost of its two cuts, which is the potential's less what the bare slabs gain in DFT. Band edges are those of the unstrained bulk crystals in HSE06, plus any spin–orbit shift from r²SCAN in VASP, lined up by the atoms' potentials in each slab's middle, and followed to the interface along any field there.", "check_against_measurements": {"summary": "The barriers were compared with published measurements on 249 pairs, whatever face was measured and with a pair's two barriers related by its measured gap, and were 0.45 eV off for electrons and 0.53 for holes (root mean square), with the largest misses on wide gaps. Their differences between two substrates under one metal beat predicting none, though for electrons only narrowly without the gaps of over 5 eV, but those between two metals on one substrate didn't: they were 0.44 eV off against 0.38, though 70% of those measured at 0.2 eV or more had the right sign. The works were compared with those of 62 pairs, mostly from liquid drops on ceramics or glass and then raised by 28% (the median by which the solid metals' calculated surface energies exceed their liquids' measured surface tensions), and were 0.76 J/m² too high on average, most of all on nitrides, SiC and diamond, and their differences were worse than predicting none (1.04 against 0.54 J/m²). The dipole is unchecked. Where two metals' barriers were calculated to differ by 0.65 eV or more, the measured difference was typically a third of that, so a ranking of metals is the calculation's, and may not hold in real contacts. The 25 electron barriers that were calculated at 0.6 eV or less, with 1.5 eV or more for holes, were 0.5 eV too low on average. About a fifth of the library was added after this comparison: most of its magnets, ordered alloys and semimetals, every crystal of over 24 atoms, and those with Pr, Nd or a noble gas. Eleven electron barriers with those metals, seven of them Cr's, were then 0.77 eV off, or 0.43 without Cr on BN, which was 2.2 eV too low. Three more were stopped unfinished.", "properties": {"electron barrier": {"bar": "missed, with an error in a change of substrate of 0.63 eV, against a bar of 0.40 and 1.31 for predicting no change", "least_change_taken_as_resolved": "0.65 eV"}, "hole barrier": {"bar": "missed, with an error in a change of substrate of 0.80 eV, against a bar of 0.40 and 1.71 for predicting no change", "least_change_taken_as_resolved": "0.8 eV"}}, "failed": {"a barrier's change between two metals on one substrate": "an error of 0.44 eV, against a bar of 0.40 and 0.38 for predicting no change", "work of separation": "an error in a change of 1.04 J/m², against a bar of 0.45 and 0.54 for predicting no change"}}, "known_limit": "Against measurements of liquid metals on crystals with a gap, this method's works of separation did worse than predicting no change. They are those of ideal, clean faces, and can be many times the measured ones, above all on diamond, SiC and nitrides.", "warnings": ["TiW is a small ordered cell, which stands for a crystal whose mixed atoms are usually disordered.", "Nothing tests how far the two crystals would react in time, or whether this interface could be grown. Other faces, endings or oxygen contents can give very different values."], "caution": "Some of these results are doubtful; see the notes after them.", "substrate": {"formula": "BaTiO3", "space_group": "P4mm", "lattice_lengths_A": [3.976, 3.976, 4.038], "face": "(100)", "cells_in_the_ending": 1, "outer_planes_before_relaxing": "TiO₂, BaO at 2.0 Å", "on_the_relaxed_bare_face": "each element's outermost atom lies at a depth of 0.0 Å for O, 0.1 Å for Ti and 1.9 Å for Ba", "hse06_gap_eV": 3.28, "r2scan_rvv10_gap_without_spin_orbit_coupling_eV": 2.21, "spin_orbit_coupling_included": true, "bare_ionisation_energy_eV": 7.46, "bare_electron_affinity_eV": 4.17}, "film": {"formula": "TiW", "space_group": "Fd-3m", "lattice_lengths_A": [6.341, 6.341, 6.341], "face": "(100)", "cells_in_the_ending": 1, "outer_planes_before_relaxing": "TiW, TiW at 1.6 Å", "on_the_relaxed_bare_face": "each element's outermost atom lies at a depth of 0.0 Å for Ti and 0.2 Å for W", "note": "The lattice lengths are the unstrained crystal's, and the bare levels the strained film's.", "bare_work_function_eV": 3.85}, "fit": "4 cells of TiW(100) on 5 of BaTiO₃(100), with [01-1] along [02-1], in 80.3 Å² and 189 atoms; the film is strained by +0.7% and −0.9% in the plane and +0.2% along its normal", "values": {"electron_barrier_eV": 0.19, "hole_barrier_eV": 3.1, "work_of_separation_J_per_m2": 2.84, "shortest_distance_across_A": 1.91, "interface_dipole_eV": -0.52}, "standard_errors": {"electron_barrier_eV": 0.2, "hole_barrier_eV": 0.2, "interface_dipole_eV": 0.2}, "definitions": {"electron_barrier_eV": "The substrate's conduction edge less the Fermi level.", "hole_barrier_eV": "The Fermi level less the substrate's valence edge.", "work_of_separation_J_per_m2": "The energy to part the interface into two relaxed slabs, with the film still strained.", "shortest_distance_across_A": "The shortest distance between an atom of the substrate and one of the film.", "interface_dipole_eV": "How far joining raises the film's levels against the substrate's, from where a common vacuum level puts them.", "standard_errors": "Rough allowances for tied endings, a field in a slab, charge in r²SCAN's bands or a semimetal's gap on the k-mesh. They aren't statistical, and leave out the method's own error."}, "search": ["the learned potential PET-MAD, with D3's dispersion, relaxed 32 placings of 2 pairs of endings, and has a work of separation of 3.14 J/m² for this one", "BaTiO₃ ends, before relaxing and in one cell of its face, in TiO₂, BaO at 2.0 Å", "TiW ends, before relaxing and in one cell of its face, in TiW, TiW at 1.6 Å", "TiW's indices are on its ordered cell's axes, and its (100) is the (100) face of its parent bcc"], "other_endings": [], "bonding": "shortest distance across 1.91 Å (Ti–O, the film's atom first); contacts within 1.17 times their covalent radii and 0.7 Å of both atoms' shortest: Ti–O 10.0 per nm² at 1.91–2.58 Å, W–O 7.5 per nm² at 2.10–2.40 Å, W–Ti 2.5 per nm² at 2.47–2.79 Å, Ti–Ti 5.0 per nm² at 2.55–2.64 Å", "structure": {"cell_A": [[-7.952, 4.038, 0.0], [-3.976, -8.076, 0.0], [0.0, 0.0, 44.8]], "symbols": "Ba O Ti O O Ba O Ti O O Ba O Ti O O Ba O Ti O O Ba O Ti O O Ba O Ti O O Ba O Ti O O Ba O Ti O O Ba O Ti O O Ba O Ti O O Ba O Ti O O Ba O Ti O O Ba O Ti O O Ba O Ti O O Ba O Ti O O Ba O Ti O O Ba O Ti O O Ba O Ti O O Ba O Ti O O Ba O Ti O O Ba O Ti O O Ba O Ti O O Ba O Ti O O Ba O Ti O O Ba O Ti O O Ti W Ti W Ti W Ti W Ti W Ti W Ti W Ti W Ti W Ti W Ti W Ti W Ti W Ti W Ti W Ti W Ti W Ti W Ti W Ti W Ti W Ti W Ti W Ti W Ti W Ti W Ti W Ti W Ti W Ti W Ti W Ti W", "substrate_atoms": 125, "positions_from_the_learned_potential_A": [[-7.94, -4.02, 6.99], [-5.97, -2.07, 6.94], [-5.95, -1.96, 8.83], [-5.97, -0.07, 8.84], [-7.96, -2.06, 8.85], [-7.95, -4.02, 10.89], [-5.97, -2.07, 10.88], [-5.96, -1.95, 12.85], [-5.96, -0.08, 12.85], [-7.95, -2.06, 12.85], [-7.95, -4.03, 14.84], [-5.96, -2.06, 14.84], [-5.96, -1.95, 16.83], [-5.96, -0.08, 16.83], [-7.95, -2.06, 16.83], [-7.95, -4.03, 18.82], [-5.96, -2.06, 18.82], [-6.0, -1.97, 20.79], [-5.95, -0.08, 20.83], [-7.94, -2.05, 20.79], [-7.96, -4.03, 22.66], [-6.03, -2.12, 22.81], [-6.08, -2.52, 24.8], [-5.54, 0.3, 25.31], [-7.95, -2.13, 24.82], [-7.94, 0.02, 6.99], [-5.97, 1.97, 6.94], [-5.95, 2.07, 8.83], [-9.94, -4.11, 8.84], [-7.96, 1.98, 8.85], [-7.95, 0.01, 10.89], [-5.97, 1.97, 10.88], [-5.96, 2.09, 12.85], [-9.94, -4.12, 12.85], [-7.95, 1.97, 12.85], [-7.95, 0.01, 14.84], [-5.96, 1.97, 14.84], [-5.96, 2.09, 16.83], [-9.94, -4.12, 16.83], [-7.95, 1.97, 16.83], [-7.95, 0.01, 18.82], [-5.96, 1.97, 18.82], [-6.0, 2.06, 20.72], [-9.92, -4.14, 20.82], [-7.92, 1.98, 20.83], [-7.91, 0.04, 22.84], [-5.96, 1.96, 22.81], [-5.79, 2.28, 24.66], [-10.13, -3.95, 24.75], [-7.63, 1.65, 25.25], [-3.97, -4.02, 6.99], [-2.0, -2.07, 6.94], [-1.97, -1.96, 8.83], [-1.99, -0.07, 8.84], [-3.98, -2.06, 8.85], [-3.97, -4.02, 10.89], [-1.99, -2.07, 10.88], [-1.99, -1.95, 12.85], [-1.99, -0.08, 12.85], [-3.98, -2.06, 12.85], [-3.98, -4.03, 14.84], [-1.99, -2.06, 14.84], [-1.99, -1.95, 16.83], [-1.99, -0.08, 16.83], [-3.98, -2.06, 16.83], [-3.98, -4.03, 18.82], [-1.99, -2.06, 18.82], [-2.03, -1.96, 20.78], [-1.99, -0.08, 20.8], [-3.96, -2.06, 20.84], [-3.98, -4.08, 22.7], [-1.99, -2.03, 22.81], [-2.38, -2.0, 24.77], [-1.88, -0.13, 24.83], [-4.2, -1.95, 24.74], [-3.97, 0.02, 6.99], [-5.97, -6.11, 6.94], [-5.95, -6.0, 8.83], [-5.97, -4.11, 8.84], [-3.98, 1.98, 8.85], [-3.97, 0.01, 10.89], [-5.97, -6.1, 10.88], [-5.96, -5.99, 12.85], [-5.96, -4.12, 12.85], [-3.98, 1.97, 12.85], [-3.98, 0.01, 14.84], [-5.96, -6.1, 14.84], [-5.96, -5.99, 16.83], [-5.96, -4.12, 16.83], [-3.98, 1.97, 16.83], [-3.98, 0.01, 18.82], [-5.96, -6.1, 18.82], [-5.99, -6.03, 20.78], [-5.96, -4.13, 20.82], [-3.96, 1.97, 20.83], [-4.02, 0.01, 22.79], [-5.89, -6.15, 22.79], [-5.76, -6.29, 24.82], [-5.67, -4.3, 25.0], [-7.81, -5.81, 24.78], [-3.97, -8.06, 6.99], [-9.95, -2.07, 6.94], [-9.92, -1.96, 8.83], [-9.94, -0.07, 8.84], [-3.98, -6.1, 8.85], [-3.97, -8.06, 10.89], [-9.94, -2.07, 10.88], [-9.94, -1.95, 12.85], [-9.94, -0.08, 12.85], [-3.98, -6.1, 12.85], [-3.98, -8.06, 14.84], [-9.94, -2.06, 14.84], [-9.94, -1.95, 16.83], [-9.94, -0.08, 16.83], [-3.98, -6.1, 16.83], [-3.98, -8.06, 18.82], [-9.94, -2.06, 18.82], [-9.95, -1.93, 20.77], [-9.92, -0.06, 20.81], [-3.94, -6.1, 20.81], [-0.0, -0.01, 22.7], [-9.92, -1.98, 22.79], [-9.86, -1.84, 24.77], [-1.95, -3.93, 24.81], [-3.83, -6.05, 25.05], [-4.1, 0.67, 37.86], [-7.08, -0.35, 37.61], [-6.09, 1.67, 36.28], [-5.09, -1.35, 36.26], [-7.08, -0.35, 34.68], [-4.1, 0.66, 34.65], [-5.09, -1.35, 33.07], [-6.08, 1.68, 33.07], [-4.1, 0.67, 31.5], [-7.08, -0.35, 31.51], [-6.09, 1.68, 29.92], [-5.05, -1.36, 29.93], [-7.07, -0.38, 28.4], [-4.05, 0.69, 28.43], [-4.89, -1.02, 26.51], [-6.27, 1.43, 26.97], [-8.08, 2.69, 37.86], [-3.1, -2.37, 37.61], [-2.11, -0.35, 36.28], [-9.07, 0.66, 36.26], [-3.11, -2.36, 34.68], [-8.07, 2.68, 34.65], [-9.07, 0.67, 33.07], [-2.11, -0.34, 33.07], [-8.07, 2.68, 31.51], [-3.1, -2.38, 31.5], [-2.1, -0.33, 29.94], [-9.11, 0.63, 29.92], [-3.05, -2.41, 28.23], [-8.12, 2.7, 28.43], [-8.9, 0.66, 26.53], [-2.07, -0.3, 26.96], [-6.09, -3.37, 37.86], [-9.06, -4.39, 37.61], [-8.08, -2.37, 36.28], [-7.08, -5.39, 36.26], [-9.07, -4.38, 34.68], [-6.09, -3.37, 34.65], [-7.08, -5.39, 33.07], [-8.07, -2.36, 33.07], [-6.07, -3.37, 31.49], [-9.07, -4.38, 31.51], [-8.08, -2.39, 29.89], [-7.08, -5.35, 29.92], [-9.11, -4.42, 28.3], [-6.03, -3.31, 28.28], [-7.29, -5.26, 26.59], [-8.04, -2.33, 26.93], [-10.07, -1.35, 37.86], [-5.09, -6.41, 37.61], [-4.1, -4.38, 36.28], [-11.06, -3.37, 36.26], [-5.09, -6.4, 34.68], [-10.06, -1.35, 34.65], [-11.06, -3.37, 33.07], [-4.1, -4.38, 33.07], [-10.08, -1.36, 31.48], [-5.08, -6.38, 31.5], [-4.1, -4.38, 29.79], [-11.05, -3.36, 29.91], [-5.13, -6.32, 28.24], [-10.07, -1.4, 28.24], [-11.08, -3.49, 26.49], [-4.22, -4.5, 26.7]], "relaxed_positions_A": [[-7.94, -4.02, 6.99], [-5.97, -2.07, 6.94], [-5.95, -1.96, 8.83], [-5.97, -0.07, 8.84], [-7.96, -2.06, 8.85], [-7.95, -4.02, 10.89], [-5.97, -2.07, 10.88], [-5.96, -1.95, 12.85], [-5.96, -0.08, 12.85], [-7.95, -2.06, 12.85], [-7.95, -4.03, 14.84], [-5.96, -2.06, 14.84], [-5.96, -1.95, 16.83], [-5.96, -0.08, 16.83], [-7.95, -2.06, 16.83], [-7.95, -4.03, 18.82], [-5.96, -2.06, 18.82], [-6.0, -1.96, 20.81], [-5.96, -0.08, 20.83], [-7.94, -2.06, 20.79], [-7.96, -4.04, 22.68], [-6.04, -2.1, 22.81], [-6.05, -2.49, 24.78], [-5.53, 0.25, 25.29], [-7.96, -2.16, 24.85], [-7.94, 0.02, 6.99], [-5.97, 1.97, 6.94], [-5.95, 2.07, 8.83], [-9.94, -4.11, 8.84], [-7.96, 1.98, 8.85], [-7.95, 0.01, 10.89], [-5.97, 1.97, 10.88], [-5.96, 2.09, 12.85], [-9.94, -4.12, 12.85], [-7.95, 1.97, 12.85], [-7.95, 0.01, 14.84], [-5.96, 1.97, 14.84], [-5.96, 2.09, 16.83], [-9.94, -4.12, 16.83], [-7.95, 1.97, 16.83], [-7.95, 0.01, 18.82], [-5.96, 1.97, 18.82], [-5.99, 2.07, 20.75], [-9.93, -4.14, 20.82], [-7.93, 1.97, 20.83], [-7.92, 0.04, 22.84], [-5.97, 1.95, 22.82], [-5.78, 2.25, 24.7], [-10.18, -3.99, 24.77], [-7.67, 1.57, 25.3], [-3.97, -4.02, 6.99], [-2.0, -2.07, 6.94], [-1.97, -1.96, 8.83], [-1.99, -0.07, 8.84], [-3.98, -2.06, 8.85], [-3.97, -4.02, 10.89], [-1.99, -2.07, 10.88], [-1.99, -1.95, 12.85], [-1.99, -0.08, 12.85], [-3.98, -2.06, 12.85], [-3.98, -4.03, 14.84], [-1.99, -2.06, 14.84], [-1.99, -1.95, 16.83], [-1.99, -0.08, 16.83], [-3.98, -2.06, 16.83], [-3.98, -4.03, 18.82], [-1.99, -2.06, 18.82], [-2.02, -1.97, 20.82], [-1.99, -0.07, 20.8], [-3.97, -2.06, 20.84], [-3.98, -4.08, 22.7], [-1.98, -2.02, 22.8], [-2.36, -2.02, 24.79], [-1.9, -0.13, 24.84], [-4.18, -1.96, 24.73], [-3.97, 0.02, 6.99], [-5.97, -6.11, 6.94], [-5.95, -6.0, 8.83], [-5.97, -4.11, 8.84], [-3.98, 1.98, 8.85], [-3.97, 0.01, 10.89], [-5.97, -6.1, 10.88], [-5.96, -5.99, 12.85], [-5.96, -4.12, 12.85], [-3.98, 1.97, 12.85], [-3.98, 0.01, 14.84], [-5.96, -6.1, 14.84], [-5.96, -5.99, 16.83], [-5.96, -4.12, 16.83], [-3.98, 1.97, 16.83], [-3.98, 0.01, 18.82], [-5.96, -6.1, 18.82], [-5.98, -6.03, 20.82], [-5.96, -4.13, 20.82], [-3.98, 1.96, 20.83], [-4.01, 0.01, 22.8], [-5.91, -6.14, 22.79], [-5.78, -6.26, 24.86], [-5.64, -4.27, 24.97], [-7.82, -5.78, 24.8], [-3.97, -8.06, 6.99], [-9.95, -2.07, 6.94], [-9.92, -1.96, 8.83], [-9.94, -0.07, 8.84], [-3.98, -6.1, 8.85], [-3.97, -8.06, 10.89], [-9.94, -2.07, 10.88], [-9.94, -1.95, 12.85], [-9.94, -0.08, 12.85], [-3.98, -6.1, 12.85], [-3.98, -8.06, 14.84], [-9.94, -2.06, 14.84], [-9.94, -1.95, 16.83], [-9.94, -0.08, 16.83], [-3.98, -6.1, 16.83], [-3.98, -8.06, 18.82], [-9.94, -2.06, 18.82], [-9.94, -1.93, 20.81], [-9.93, -0.05, 20.81], [-3.95, -6.1, 20.81], [-0.01, -0.0, 22.73], [-9.9, -1.99, 22.78], [-9.89, -1.85, 24.79], [-1.99, -3.95, 24.81], [-3.84, -6.09, 25.0], [-4.08, 0.68, 37.86], [-7.06, -0.34, 37.61], [-6.07, 1.68, 36.28], [-5.07, -1.35, 36.26], [-7.06, -0.34, 34.68], [-4.08, 0.67, 34.65], [-5.07, -1.34, 33.07], [-6.07, 1.68, 33.07], [-4.08, 0.67, 31.52], [-7.07, -0.35, 31.54], [-6.07, 1.7, 29.95], [-5.04, -1.36, 29.92], [-7.07, -0.38, 28.42], [-4.04, 0.65, 28.44], [-4.9, -1.04, 26.55], [-6.26, 1.39, 26.96], [-8.06, 2.7, 37.86], [-3.08, -2.36, 37.61], [-2.09, -0.34, 36.28], [-9.05, 0.67, 36.26], [-3.09, -2.36, 34.68], [-8.06, 2.69, 34.65], [-9.05, 0.67, 33.07], [-2.09, -0.34, 33.07], [-8.07, 2.71, 31.52], [-3.09, -2.37, 31.5], [-2.08, -0.31, 29.93], [-9.09, 0.66, 29.91], [-3.04, -2.39, 28.22], [-8.12, 2.72, 28.43], [-8.92, 0.65, 26.56], [-2.05, -0.28, 26.94], [-6.07, -3.36, 37.86], [-9.05, -4.38, 37.61], [-8.06, -2.36, 36.28], [-7.06, -5.38, 36.26], [-9.05, -4.37, 34.68], [-6.07, -3.36, 34.65], [-7.06, -5.38, 33.07], [-8.05, -2.35, 33.07], [-6.03, -3.37, 31.49], [-9.05, -4.36, 31.52], [-8.07, -2.4, 29.9], [-7.06, -5.37, 29.91], [-9.1, -4.42, 28.3], [-6.03, -3.32, 28.27], [-7.3, -5.29, 26.65], [-8.04, -2.34, 26.94], [-10.05, -1.34, 37.86], [-5.07, -6.4, 37.61], [-4.08, -4.38, 36.28], [-11.04, -3.37, 36.26], [-5.08, -6.39, 34.68], [-10.04, -1.35, 34.65], [-11.04, -3.36, 33.07], [-4.08, -4.37, 33.07], [-10.07, -1.33, 31.47], [-5.06, -6.36, 31.51], [-4.07, -4.37, 29.79], [-11.04, -3.34, 29.89], [-5.12, -6.32, 28.25], [-10.06, -1.38, 28.26], [-11.06, -3.46, 26.53], [-4.17, -4.44, 26.72]], "largest_force_eV_per_A": 0.055}, "notes_on_the_results": {"warnings": ["The Fermi level has reached r²SCAN's own conduction band, whose carriers hold it back, so the barriers are less sure. The edges are read just behind the relaxed atoms.", "The crystals have begun to react or mix, and the values include that. These atoms have lost at least half of their shortest bonds to their own crystal, and are bonded to the other: 1 O of BaTiO₃ (from Ti to Ti)."]}, "run_times": ["structure search with the learned potential PET-MAD and D3 (189 atoms): 499 s on 16 vCPUs (AMD EPYC).", "r²SCAN+rVV10 potentials and edges of a bulk crystal in our DFT code (5 atoms): 7 s on 16 vCPUs (Intel Xeon).", "HSE06 band edges of a bulk crystal in our DFT code (5 atoms): 14 s on 16 vCPUs (Intel Xeon).", "r²SCAN+rVV10 relaxation of a slab in our DFT code, 3 runs (64 to 189 atoms): 70 to 1,116 s each on 16 vCPUs (AMD EPYC, Intel Xeon).", "r²SCAN+rVV10 single point of a slab in our DFT code (189 atoms): 231 s on 60 vCPUs (AMD EPYC).", "r²SCAN+rVV10 single point of a slab in our DFT code, 2 runs (64 to 125 atoms): 123 to 278 s each on 16 vCPUs (AMD EPYC, Intel Xeon)."]}